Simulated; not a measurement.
{"material": "R-3m TlErS₂(0001) on P2₁/m Bi₂In₄S₉(101)", "family": "junctions of semiconductors and insulators", "design": {"substrate": "Bi2In4S9", "film": "TlErS2", "fit": 1}, "method": "One abrupt interface between two stoichiometric slabs in vacuum, at 0 K, with the film strained to the substrate. Indices are on the axes of each space group's standard setting. Each crystal was relaxed beforehand in r²SCAN+rVV10 in VASP. The learned potential PET-MAD ranked its faces and endings, and with D3 chose the arrangement, and but for magnetic metals and some other magnets set the film's thinning and inner displacements and each slab's far face, which DFT holds as they are. r²SCAN+rVV10 in our DFT code (PAW, 480 eV, dipole correction) relaxed up to 6 Å on each side of the interface, and the same atoms of each slab alone, for up to three pairs of endings. The values are those of the pair with the highest work of separation less the cost of its two cuts, which is the potential's less what the bare slabs gain in DFT. Band edges are those of the unstrained bulk crystals in HSE06, plus any spin–orbit shift, lined up by the atoms' potentials in each slab's middle, and followed to the interface along any field there. The spin–orbit shifts of Bi₂In₄S₉ and TlErS₂ are HSE06's own, on that build. They're how far the whole zone's edges move, against the mean potential, when the coupling is turned on.", "check_against_measurements": {"summary": "The valence offsets were compared with published measurements on 103 pairs, whatever face was measured, and the conduction offsets on 40, many of them derived from measured gaps. They were 0.91 and 0.93 eV off (root mean square). Half of the valence offsets were within 0.38 eV, but 19 missed by over 1 eV, and the worst by 3.9 eV. Sorted afterwards, those with a face that is said to be made neutral by a partly filled plane, or with a warning of a field, did no better than predicting no change, and those with a gap of over 6 eV were about 1.2 eV off. The work and the dipole are unchecked. About a fifth of the library was added after this comparison: most of its magnets, ordered alloys and semimetals, every crystal of over 24 atoms, and those with Pr, Nd or a noble gas.", "properties": {"valence offset": {"bar": "missed, with a mean error in a change of 0.92 eV, against a bar of 0.35 and 1.76 for predicting no change", "least_change_taken_as_resolved": "0.95 eV"}, "conduction offset": {"bar": "missed, with a mean error in a change of 0.70 eV, against a bar of 0.35 and 1.42 for predicting no change", "least_change_taken_as_resolved": "0.95 eV"}}}, "known_limit": "Where our DFT code holds a lanthanide's 4f shell in the core, it uses pslibrary's PAW files with an added f projector. That projector was set by agreement with VASP, so a repeat in VASP isn't wholly independent. Our DFT code often warns that a k-mesh, which is shifted off Γ, lacks the crystal's symmetry. For 107 bulk crystals with that warning, the HSE06 gaps were within 0.1 eV of VASP's. Its effect on the slabs is untested.", "warnings": ["The 4f electrons of Er are held in the core, as for a trivalent atom, by pslibrary's PAW files with an added f projector that was set by agreement with VASP.", "Only those faces of Bi₂In₄S₉ that have small cells were tried, so it may have one of lower energy.", "Nothing tests how far the two crystals would react in time, or whether this interface could be grown. Other faces, endings or oxygen contents can give very different values."], "caution": "Some of these results are doubtful; see the notes after them.", "substrate": {"formula": "Bi2In4S9", "space_group": "P2_1/m", "lattice_lengths_A": [11.127, 3.925, 16.244], "face": "(101)", "cells_in_the_ending": 1, "outer_planes_before_relaxing": "Bi, S at 1.3 Å, S₃ at 1.9 Å, InS at 2.1 Å", "on_the_relaxed_bare_face": "each element's outermost atom lies at a depth of 0.0 Å for Bi, 1.0 Å for S and 2.3 Å for In", "hse06_gap_eV": 2.17, "r2scan_rvv10_gap_without_spin_orbit_coupling_eV": 2.06, "spin_orbit_coupling_included": true, "bare_ionisation_energy_eV": 5.69, "bare_electron_affinity_eV": 3.52}, "film": {"formula": "TlErS2", "space_group": "R-3m", "lattice_lengths_A": [3.945, 3.945, 22.409], "face": "(0001)", "cells_in_the_ending": 2, "outer_planes_before_relaxing": "Tl, S₂ at 2.3 Å", "on_the_relaxed_bare_face": "each element's outermost atom lies at a depth of 0.0 Å for Tl, 1.8 Å for S and 3.3 Å for Er", "note": "The lattice lengths are the unstrained crystal's, and the bare levels the strained film's.", "hse06_gap_eV": 1.77, "r2scan_rvv10_gap_without_spin_orbit_coupling_eV": 1.59, "spin_orbit_coupling_included": true, "bare_ionisation_energy_eV": 4.16, "bare_electron_affinity_eV": 2.4}, "fit": "6 cells of TlErS₂(0001) on 1 of Bi₂In₄S₉(101), with [11-20] along [010], in 79.9 Å² and 162 atoms; the film is strained by −0.5% and −0.7% in the plane and +0.6% along its normal", "values": {"valence_offset_eV": 1.28, "conduction_offset_eV": 0.88, "work_of_separation_J_per_m2": 0.52, "shortest_distance_across_A": 2.97, "interface_dipole_eV": -0.25, "alignment": "staggered (type II), with the lower conduction edge in Bi₂In₄S₉ and the higher valence edge in TlErS₂"}, "standard_errors": {}, "definitions": {"valence_offset_eV": "The film's valence edge less the substrate's.", "conduction_offset_eV": "The film's conduction edge less the substrate's.", "work_of_separation_J_per_m2": "The energy to part the interface into two relaxed slabs, with the film still strained.", "shortest_distance_across_A": "The shortest distance between an atom of the substrate and one of the film.", "interface_dipole_eV": "How far joining raises the film's levels against the substrate's, from where a common vacuum level puts them."}, "search": ["the learned potential PET-MAD, with D3's dispersion, relaxed 32 placings, and has a work of separation of 0.53 J/m² for this one", "Bi₂In₄S₉ ends, before relaxing and in one cell of its face, in Bi, S at 1.3 Å, S₃ at 1.9 Å, InS at 2.1 Å", "TlErS₂(0001) is made neutral by a partly filled outer plane, and ends, before relaxing and in 2 cells of its face, in Tl, S₂ at 2.3 Å", "the potential has no spin, and was given Y in place of Er"], "other_endings": [], "bonding": "shortest distance across 2.97 Å (S–Bi, the film's atom first); contacts within 1.17 times their covalent radii and 0.7 Å of both atoms' shortest: none", "structure": {"cell_A": [[3.925, 0.0, 0.0], [0.0, 20.365, 0.0], [0.0, 0.0, 64.0]], "symbols": "Bi S S S S S In Bi In In S In S S S S S S In S In In Bi In S S S S S Bi Bi S S S S S In Bi In In S In S S S S S S In S In In Bi In S S S S S Bi Bi S S S S S In Bi In In S In S S S S S S In S In In Bi In S S S S S Bi Tl S S Er Er S S Tl Tl S S Er Er S S Tl Tl S S Er Er S S Tl Tl S S Er Er S S Tl Tl S S Er Er S S Tl Tl S S Er Er S S Tl Tl S S Er Er S S Tl Tl S S Er Er S S Tl Tl S S Er Er S S Tl", "substrate_atoms": 90, "positions_from_the_learned_potential_A": [[1.0, 9.02, 7.14], [2.97, 10.3, 8.23], [2.94, 0.69, 8.66], [2.94, 14.18, 8.75], [1.01, 7.14, 8.79], [0.97, 17.4, 8.89], [0.98, 19.78, 9.46], [0.98, 12.88, 10.06], [2.93, 16.35, 10.16], [2.96, 8.15, 10.4], [0.98, 3.59, 10.31], [2.94, 2.07, 10.96], [0.99, 9.54, 11.23], [0.98, 14.91, 11.63], [0.98, 0.34, 11.77], [2.95, 6.34, 12.12], [2.94, 12.1, 12.16], [2.94, 17.48, 12.42], [0.98, 4.58, 12.64], [2.94, 3.06, 13.4], [0.98, 18.75, 13.43], [0.98, 10.61, 13.52], [2.94, 14.17, 13.7], [2.94, 7.15, 14.56], [2.94, 9.58, 14.81], [2.94, 20.08, 14.81], [0.98, 12.78, 14.96], [0.98, 5.74, 15.11], [0.98, 17.09, 15.47], [0.98, 1.9, 15.77], [2.94, 18.33, 16.81], [2.94, 3.14, 17.11], [2.94, 14.49, 17.48], [2.94, 7.45, 17.62], [0.98, 0.15, 17.77], [0.98, 10.65, 17.78], [0.98, 13.08, 18.03], [0.98, 6.06, 18.88], [2.94, 9.62, 19.06], [2.94, 1.48, 19.16], [0.98, 17.18, 19.19], [2.94, 15.57, 19.93], [0.98, 2.76, 20.12], [0.98, 8.13, 20.44], [0.98, 13.86, 20.48], [2.94, 19.99, 20.95], [2.94, 5.36, 20.99], [2.94, 10.72, 21.32], [0.98, 18.28, 21.5], [2.94, 16.68, 22.25], [0.98, 12.01, 22.28], [0.98, 3.87, 22.37], [2.94, 7.43, 22.55], [2.94, 0.41, 23.41], [2.94, 2.84, 23.66], [2.94, 13.33, 23.67], [0.98, 6.03, 23.81], [0.98, 19.36, 23.96], [0.98, 10.35, 24.32], [0.98, 15.52, 24.62], [2.94, 11.59, 25.66], [2.94, 16.76, 25.96], [2.94, 7.75, 26.33], [2.94, 0.71, 26.48], [0.98, 13.78, 26.62], [0.98, 3.91, 26.63], [0.98, 6.34, 26.88], [0.98, 19.68, 27.73], [2.94, 2.87, 27.91], [2.94, 15.1, 28.01], [0.98, 10.43, 28.04], [2.94, 8.81, 28.8], [0.98, 16.34, 29.03], [0.98, 1.37, 29.3], [0.98, 7.1, 29.35], [2.94, 13.14, 29.66], [2.94, 18.96, 29.8], [2.95, 3.93, 30.24], [0.98, 11.42, 30.39], [2.94, 9.93, 31.15], [0.98, 5.29, 31.26], [0.98, 17.56, 31.2], [2.94, 0.72, 31.29], [2.95, 14.07, 31.93], [2.94, 16.45, 32.49], [2.95, 6.51, 32.61], [0.98, 19.68, 32.62], [0.98, 12.79, 32.76], [0.98, 3.47, 33.41], [2.95, 4.8, 34.65], [0.98, 8.66, 56.86], [0.98, 10.79, 54.93], [2.94, 7.46, 55.0], [0.98, 6.28, 53.48], [2.94, 9.71, 53.41], [0.98, 8.53, 51.91], [2.94, 5.2, 51.92], [2.95, 7.43, 49.66], [0.99, 10.83, 49.66], [2.94, 9.7, 47.4], [0.98, 6.3, 47.4], [2.94, 5.17, 45.91], [0.98, 8.57, 45.91], [2.94, 7.44, 44.42], [0.98, 10.83, 44.42], [0.99, 6.3, 42.15], [2.95, 9.7, 42.15], [0.98, 8.51, 39.78], [2.94, 5.23, 39.87], [0.98, 10.83, 38.27], [2.95, 7.45, 38.22], [0.98, 6.21, 36.66], [2.94, 9.69, 36.75], [0.98, 9.08, 34.11], [0.98, 15.45, 56.86], [0.98, 17.58, 54.93], [2.94, 14.25, 55.0], [0.98, 13.07, 53.48], [2.94, 16.5, 53.41], [0.98, 15.31, 51.91], [2.94, 11.99, 51.92], [2.95, 14.22, 49.66], [0.99, 17.62, 49.66], [2.94, 16.49, 47.4], [0.98, 13.09, 47.4], [2.94, 11.96, 45.91], [0.98, 15.36, 45.91], [2.94, 14.23, 44.42], [0.98, 17.62, 44.42], [0.99, 13.09, 42.15], [2.95, 16.48, 42.15], [0.98, 15.39, 40.02], [2.94, 11.87, 39.92], [0.98, 17.63, 38.45], [2.94, 14.19, 38.49], [0.98, 13.16, 36.96], [2.94, 16.5, 36.98], [0.98, 15.36, 35.06], [0.98, 1.88, 56.86], [0.98, 4.01, 54.93], [2.94, 0.67, 55.0], [0.98, 19.86, 53.48], [2.94, 2.92, 53.41], [0.98, 1.74, 51.91], [2.94, 18.78, 51.92], [2.95, 0.64, 49.66], [0.99, 4.04, 49.66], [2.94, 2.91, 47.4], [0.98, 19.88, 47.4], [2.94, 18.75, 45.91], [0.98, 1.78, 45.91], [2.94, 0.65, 44.42], [0.98, 4.04, 44.42], [0.99, 19.88, 42.15], [2.95, 2.91, 42.15], [0.98, 1.84, 40.02], [2.94, 18.76, 40.0], [0.98, 4.06, 38.41], [2.95, 0.66, 38.53], [0.98, 19.93, 36.99], [2.94, 2.88, 36.95], [2.94, 0.64, 34.91]], "relaxed_positions_A": [[1.0, 9.02, 7.14], [2.97, 10.3, 8.23], [2.94, 0.69, 8.66], [2.94, 14.18, 8.75], [1.01, 7.14, 8.79], [0.97, 17.4, 8.89], [0.98, 19.78, 9.46], [0.98, 12.88, 10.06], [2.93, 16.35, 10.16], [2.96, 8.15, 10.4], [0.98, 3.59, 10.31], [2.94, 2.07, 10.96], [0.99, 9.54, 11.23], [0.98, 14.91, 11.63], [0.98, 0.34, 11.77], [2.95, 6.34, 12.12], [2.94, 12.1, 12.16], [2.94, 17.48, 12.42], [0.98, 4.58, 12.64], [2.94, 3.06, 13.4], [0.98, 18.75, 13.43], [0.98, 10.61, 13.52], [2.94, 14.17, 13.7], [2.94, 7.15, 14.56], [2.94, 9.58, 14.81], [2.94, 20.08, 14.81], [0.98, 12.78, 14.96], [0.98, 5.74, 15.11], [0.98, 17.09, 15.47], [0.98, 1.9, 15.77], [2.94, 18.33, 16.81], [2.94, 3.14, 17.11], [2.94, 14.49, 17.48], [2.94, 7.45, 17.62], [0.98, 0.15, 17.77], [0.98, 10.65, 17.78], [0.98, 13.08, 18.03], [0.98, 6.06, 18.88], [2.94, 9.62, 19.06], [2.94, 1.48, 19.16], [0.98, 17.18, 19.19], [2.94, 15.57, 19.93], [0.98, 2.76, 20.12], [0.98, 8.13, 20.44], [0.98, 13.86, 20.48], [2.94, 19.99, 20.95], [2.94, 5.36, 20.99], [2.94, 10.72, 21.32], [0.98, 18.28, 21.5], [2.94, 16.68, 22.25], [0.98, 12.01, 22.28], [0.98, 3.87, 22.37], [2.94, 7.43, 22.55], [2.94, 0.41, 23.41], [2.94, 2.84, 23.66], [2.94, 13.33, 23.67], [0.98, 6.03, 23.81], [0.98, 19.36, 23.96], [0.98, 10.35, 24.32], [0.98, 15.52, 24.62], [2.94, 11.59, 25.66], [2.94, 16.76, 25.96], [2.94, 7.75, 26.33], [2.94, 0.71, 26.48], [0.98, 13.78, 26.62], [0.98, 3.91, 26.63], [0.98, 6.34, 26.88], [0.98, 19.68, 27.73], [2.94, 2.87, 27.91], [2.94, 15.1, 28.01], [0.98, 10.43, 28.04], [2.94, 8.81, 28.82], [0.98, 16.34, 29.01], [0.98, 1.38, 29.28], [0.98, 7.1, 29.35], [2.94, 13.14, 29.66], [2.94, 18.97, 29.8], [2.94, 3.96, 30.23], [0.98, 11.4, 30.41], [2.94, 9.92, 31.17], [0.98, 5.31, 31.27], [0.98, 17.56, 31.19], [2.94, 0.72, 31.3], [2.94, 14.05, 31.94], [2.94, 16.45, 32.46], [2.94, 6.54, 32.61], [0.98, 19.68, 32.62], [0.98, 12.78, 32.79], [0.98, 3.45, 33.37], [2.94, 4.79, 34.62], [0.98, 8.68, 56.78], [0.98, 10.81, 54.85], [2.94, 7.48, 54.92], [0.98, 6.3, 53.4], [2.94, 9.72, 53.33], [0.98, 8.54, 51.83], [2.94, 5.21, 51.85], [2.95, 7.45, 49.58], [0.98, 10.84, 49.58], [2.94, 9.71, 47.32], [0.98, 6.32, 47.32], [2.94, 5.19, 45.83], [0.98, 8.58, 45.83], [2.94, 7.45, 44.34], [0.98, 10.85, 44.34], [0.98, 6.32, 42.07], [2.95, 9.71, 42.07], [0.98, 8.53, 39.63], [2.94, 5.25, 39.74], [0.98, 10.83, 38.17], [2.94, 7.47, 38.14], [0.98, 6.22, 36.61], [2.94, 9.69, 36.65], [0.98, 8.97, 34.24], [0.98, 15.47, 56.78], [0.98, 17.6, 54.85], [2.94, 14.26, 54.92], [0.98, 13.08, 53.4], [2.94, 16.51, 53.33], [0.98, 15.33, 51.83], [2.94, 12.0, 51.85], [2.95, 14.24, 49.58], [0.98, 17.63, 49.58], [2.94, 16.5, 47.32], [0.98, 13.11, 47.32], [2.94, 11.98, 45.83], [0.98, 15.37, 45.83], [2.94, 14.24, 44.34], [0.98, 17.63, 44.34], [0.98, 13.1, 42.07], [2.95, 16.5, 42.07], [0.98, 15.38, 39.89], [2.94, 11.87, 39.77], [0.98, 17.63, 38.38], [2.94, 14.19, 38.38], [0.98, 13.17, 36.89], [2.94, 16.51, 36.93], [0.98, 15.38, 35.01], [0.98, 1.89, 56.78], [0.98, 4.02, 54.85], [2.94, 0.69, 54.92], [0.98, 19.87, 53.4], [2.94, 2.93, 53.33], [0.98, 1.75, 51.83], [2.94, 18.79, 51.85], [2.95, 0.66, 49.58], [0.98, 4.05, 49.58], [2.94, 2.92, 47.32], [0.98, 19.89, 47.32], [2.94, 18.76, 45.83], [0.98, 1.79, 45.83], [2.94, 0.66, 44.34], [0.98, 4.06, 44.34], [0.98, 19.89, 42.07], [2.95, 2.92, 42.07], [0.98, 1.84, 39.88], [2.94, 18.77, 39.87], [0.98, 4.08, 38.34], [2.94, 0.66, 38.46], [0.98, 19.93, 36.94], [2.94, 2.9, 36.91], [2.94, 0.67, 34.89]], "largest_force_eV_per_A": 0.038}, "notes_on_the_results": {"warnings": ["Alone, the slab of Bi₂In₄S₉ has states deep in its gap, as a face that isn't fully reconstructed does. Its bare levels, the dipole and the work may therefore be far from a real surface's, and so may the line-up where the crystals hardly bond.", "TlErS₂'s bare levels, and so the dipole, are those of its partly filled plane, and may be far from a real surface's. So may the line-up, where the crystals hardly bond.", "The joined cell has rearranged, moving an atom of Tl in TlErS₂ by 2.3 Å, and another search could end elsewhere.", "The comparison with measurements had no search of the whole zone, and took every spin–orbit shift from r²SCAN, so it doesn't test how the edges of Bi₂In₄S₉ and TlErS₂ are found here."]}, "run_times": ["structure search with the learned potential PET-MAD and D3 (162 atoms): 499 s on 16 vCPUs (AMD EPYC).", "r²SCAN+rVV10 potentials and edges of a bulk crystal in our DFT code, 2 runs (4 to 30 atoms): 5 to 28 s each on 16 vCPUs (AMD EPYC).", "HSE06 band edges of a bulk crystal in our DFT code (30 atoms): 12 s on 60 vCPUs (AMD EPYC).", "HSE06 band edges of a bulk crystal in our DFT code (4 atoms): 23 s on 16 vCPUs (AMD EPYC).", "r²SCAN+rVV10 relaxation of a slab in our DFT code, 3 runs (72 to 162 atoms): 114 to 858 s each on 16 vCPUs (AMD EPYC).", "r²SCAN+rVV10 single point of a slab in our DFT code (162 atoms): 178 s on 60 vCPUs (Intel Xeon).", "r²SCAN+rVV10 single point of a slab in our DFT code, 2 runs (72 to 90 atoms): 62 to 79 s each on 16 vCPUs (AMD EPYC).", "HSE06 band edges of Bi₂In₄S₉, at listed points and over the zone, in our DFT code (30 atoms): 33 s on 16 vCPUs (AMD EPYC).", "HSE06 band edges of Bi₂In₄S₉ over the zone, without and with spin–orbit coupling, each started from r²SCAN, in our DFT code (30 atoms): 1,197 s on 16 vCPUs (Intel Xeon).", "HSE06 band edges of TlErS₂, at listed points and over the zone, in our DFT code (4 atoms): 14 s on 16 vCPUs (Intel Xeon).", "HSE06 band edges of TlErS₂ over the zone, without and with spin–orbit coupling, each started from r²SCAN, in our DFT code (4 atoms): 41 s on 16 vCPUs (Intel Xeon)."]}